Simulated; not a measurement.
{"series": "The cleavage of hcp crystals on (0 0 0 1), with Mg on their sites, 1 in 4 cells", "what_changes": "the crystal", "about": "These values are gathered from the members' own records, and the series may have further members that aren't given here. A pair of members is compared in the methods that have both. The methods disagree on it if two put it in opposite orders, each by more than any stated margin, and it's otherwise too close to tell if one is within that margin. Signs are counted likewise. A percentage is null where the mean size is within the margin. Agreement between methods doesn't show that they're right.", "quantities": [{"quantity": "the change in the relaxed work of separation, in eV for each guest", "methods_and_checks": [{"for": ["Co"], "about": "The work of separation is the energy to part the crystal at a cut, per unit area, and so is the sum of the two new faces' energies. The rigid one moves the two sides apart with no atom relaxed, and the traction is its slope with the opening. The relaxed work's change for each guest is the guest's energy on the new face less that in the crystal, which is the segregation energy in Rice and Wang's theory of embrittlement. A negative one weakens the crystal. The number of guests is fixed, as in a fast fracture, and every cell is neutral. PBEsol relaxed a member in VASP 6.6.1 (a patched build), and any other functional is a single point on its structures, strained to its own lattice but for HSE06 and r²SCAN+rVV10. On the cases calculated so far, the main method missed its check against published measurements, most of them taken from abstracts or at second hand: against solutes' measured enthalpies of segregation to elements' surfaces, the sign was right in 63 of 69. The size was off by 85% (0.33 eV) at the median of 30, and typically 1.7 times the measured one, and the order was right in 87% of the pairs whose measurements differ by over 30%."}, {"for": ["Ru"], "about": "The work of separation is the energy to part the crystal at a cut, per unit area, and so is the sum of the two new faces' energies. The rigid one moves the two sides apart with no atom relaxed, and the traction is its slope with the opening. The relaxed work's change for each guest is the guest's energy on the new face less that in the crystal, which is the segregation energy in Rice and Wang's theory of embrittlement. A negative one weakens the crystal. The number of guests is fixed, as in a fast fracture, and every cell is neutral. r²SCAN relaxed a member in VASP 6.6.1 (a patched build), and any other functional is a single point on its structures, strained to its own lattice but for HSE06 and r²SCAN+rVV10. On the cases calculated so far, the main method missed its check against published measurements, most of them taken from abstracts or at second hand: against solutes' measured enthalpies of segregation to elements' surfaces, the sign was right in 63 of 69. The size was off by 85% (0.33 eV) at the median of 30, and typically 1.7 times the measured one, and the order was right in 87% of the pairs whose measurements differ by over 30%."}], "members": [{"member": "Co", "PBEsol": -1.53, "r2SCAN": -1.57, "RPBE": -1.27, "r2SCAN+rVV10": -1.68}, {"member": "Ru", "r2SCAN": -1.5, "PBEsol": -1.66, "RPBE": -1.38, "r2SCAN+rVV10": -1.62}], "agreement": {"margin": 0.03, "all methods": {"on_each_member's_sign": {"agree": 2, "disagree": 0}, "on_each_pair's_order": {"agree": 0, "disagree": 1}}, "r2SCAN against PBEsol": {"on_each_member's_sign": {"agree": 2, "disagree": 0}, "on_each_pair's_order": {"agree": 0, "disagree": 1}, "mean_difference": 0.06, "mean_absolute_difference_as_percent_of_the_mean_size": 6.3, "mean_absolute_difference_in_changes_between_members_as_percent_of_their_mean_size": 153.8}, "RPBE against PBEsol": {"on_each_member's_sign": {"agree": 2, "disagree": 0}, "on_each_pair's_order": {"agree": 1, "disagree": 0}, "mean_difference": 0.27, "mean_absolute_difference_as_percent_of_the_mean_size": 16.9, "mean_absolute_difference_in_changes_between_members_as_percent_of_their_mean_size": 15.4}, "r2SCAN+rVV10 against PBEsol": {"on_each_member's_sign": {"agree": 2, "disagree": 0}, "on_each_pair's_order": {"agree": 0, "disagree": 1}, "mean_difference": -0.055, "mean_absolute_difference_as_percent_of_the_mean_size": 6.0, "mean_absolute_difference_in_changes_between_members_as_percent_of_their_mean_size": 146.2}}}, {"quantity": "the change in the peak of the rigid traction, in per cent", "methods_and_checks": [{"for": ["Co"], "about": "The work of separation is the energy to part the crystal at a cut, per unit area, and so is the sum of the two new faces' energies. The rigid one moves the two sides apart with no atom relaxed, and the traction is its slope with the opening. The relaxed work's change for each guest is the guest's energy on the new face less that in the crystal, which is the segregation energy in Rice and Wang's theory of embrittlement. A negative one weakens the crystal. The number of guests is fixed, as in a fast fracture, and every cell is neutral. PBEsol relaxed a member in VASP 6.6.1 (a patched build), and any other functional is a single point on its structures, strained to its own lattice but for HSE06 and r²SCAN+rVV10. On the cases calculated so far, the main method missed its check against published measurements, most of them taken from abstracts or at second hand: against solutes' measured enthalpies of segregation to elements' surfaces, the sign was right in 63 of 69. The size was off by 85% (0.33 eV) at the median of 30, and typically 1.7 times the measured one, and the order was right in 87% of the pairs whose measurements differ by over 30%."}, {"for": ["Ru"], "about": "The work of separation is the energy to part the crystal at a cut, per unit area, and so is the sum of the two new faces' energies. The rigid one moves the two sides apart with no atom relaxed, and the traction is its slope with the opening. The relaxed work's change for each guest is the guest's energy on the new face less that in the crystal, which is the segregation energy in Rice and Wang's theory of embrittlement. A negative one weakens the crystal. The number of guests is fixed, as in a fast fracture, and every cell is neutral. r²SCAN relaxed a member in VASP 6.6.1 (a patched build), and any other functional is a single point on its structures, strained to its own lattice but for HSE06 and r²SCAN+rVV10. On the cases calculated so far, the main method missed its check against published measurements, most of them taken from abstracts or at second hand: against solutes' measured enthalpies of segregation to elements' surfaces, the sign was right in 63 of 69. The size was off by 85% (0.33 eV) at the median of 30, and typically 1.7 times the measured one, and the order was right in 87% of the pairs whose measurements differ by over 30%."}], "members": [{"member": "Co", "PBEsol": -11.4, "r2SCAN": -11.5, "RPBE": -11.1, "r2SCAN+rVV10": -11.5}, {"member": "Ru", "r2SCAN": -13.2, "PBEsol": -13.6, "RPBE": -14.0, "r2SCAN+rVV10": -13.1}], "agreement": {"margin": 1.0, "all methods": {"on_each_member's_sign": {"agree": 2, "disagree": 0}, "on_each_pair's_order": {"agree": 1, "disagree": 0}}, "r2SCAN against PBEsol": {"on_each_member's_sign": {"agree": 2, "disagree": 0}, "on_each_pair's_order": {"agree": 1, "disagree": 0}, "mean_difference": 0.15, "mean_absolute_difference_as_percent_of_the_mean_size": 2.0, "mean_absolute_difference_in_changes_between_members_as_percent_of_their_mean_size": 22.7}, "RPBE against PBEsol": {"on_each_member's_sign": {"agree": 2, "disagree": 0}, "on_each_pair's_order": {"agree": 1, "disagree": 0}, "mean_difference": -0.05, "mean_absolute_difference_as_percent_of_the_mean_size": 2.8, "mean_absolute_difference_in_changes_between_members_as_percent_of_their_mean_size": 31.8}, "r2SCAN+rVV10 against PBEsol": {"on_each_member's_sign": {"agree": 2, "disagree": 0}, "on_each_pair's_order": {"agree": 1, "disagree": 0}, "mean_difference": 0.2, "mean_absolute_difference_as_percent_of_the_mean_size": 2.4, "mean_absolute_difference_in_changes_between_members_as_percent_of_their_mean_size": 27.3}}}]}